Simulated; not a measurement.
{"property": "how strain changes a point defect's energies", "host": "wurtzite BeO", "formula": "BeO", "defect": "an interstitial H paired with an interstitial H", "symbol": "H_i–H_i", "method": "Plane-wave PAW DFT in our DFT code, in a supercell of 224 sites with one k-point away from Γ, Gaussian smearing of 0.01 eV and no symmetry, at 0 K and without vibrations, dispersion or spin–orbit coupling. Each charge starts from its own lowest site, structure and spin, which a search of many sites, rebonded shapes and random moves had found in r²SCAN and HSE06, without strain and with an older build. HSE06 relaxed the atoms to 0.005 eV/Å without strain, and to 0.01 at each strain of the series. DD-r²SCAN and r²SCAN each moved the atoms again, without strain. Each method has its own lattice and elastic constants, and its cutoff's middle is 510 eV in HSE06, 570 eV in DD-r²SCAN and 570 eV in r²SCAN. DD-r²SCAN is a dielectric-dependent global hybrid on r²SCAN, whose 33.8% of exact exchange is the inverse of r²SCAN's optical permittivity. G₀W₀ gives only the slope of the host's gap, on r²SCAN's orbitals and lattice and among 6×6×4 k-points. Each relaxed cell was searched for lower electronic states. A strained one starts from the unstrained structure and magnetic order, so another form may come lower under strain. Dipoles come from the stress less the perfect supercell's, averaged over the defect's own symmetry. Charged formation energies have Kumagai and Oba's correction, with r²SCAN's static permittivity and its slope in the strain. Their dipoles take the band edge's own slope, in place of the program's estimated offset.", "known_error": "Against measurements, and as a share of their mean size, HSE06 missed the volumes of 12 dopants in Si, Ge, GaAs and diamond by 20% on average, the pressure shifts of 16 levels in Si, Ge, GaAs and InP by 19%, and the traceless dipoles of 6 defects in Si and diamond by 26%, with every clear sign right. Most of those levels' shifts are largely the band's own. No other host was checked, and so no oxide or nitride.", "definitions": "Strain and stress are positive in tension. The conventional cell's a lies along x and its b in the plane of x and y, and tensors are listed as xx, yy, zz, yz, xz and xy. The elastic dipole is minus the formation energy's slope in the strain, with the atoms' chemical potentials fixed. The relaxation volume is that energy's slope in the pressure, where 1 Å³ is 6.24 meV/GPa. It's the crystal's change of volume at a fixed number of sites. An atom's listed neighbours are only its nearest, and may leave out bonds that are over about a tenth longer. A charged defect's values depend on where its electrons go, and have the Fermi level tied to the valence band's top unless they name the conduction band. Where a strain splits either edge, dipoles and slopes take its mean, while the series takes the highest valence state and the lowest conduction one. Under biaxial strain the crystal is a film on the named plane with a free face, and under uniaxial stress a bar along the named direction with free sides, both by linear elasticity. Slopes are for the printed orientation under each equivalent plane or direction. The series takes at each sign the one that lowers the energy most, as if the defect could turn. Each charge is oriented and turned by itself, so the difference of two charges' printed slopes needn't be a level's. The values hold only for the printed form and its copies under the host's symmetry. Any form on an unlike site or along an unlike bond (basal instead of along c, or the reverse) wasn't strained, though it can lie close in energy and have slopes of the other sign.", "notes": ["At the charge +2: In the search this pair lay above its separated parts at every Fermi level, so it isn't bound, and would last only while they can't move.", "At the charge -2: In the search this pair lay above its separated parts at every Fermi level, so it isn't bound, and would last only while they can't move."], "host_crystal": {"space_group": "P6_3mc", "a_b_c_Å": {"HSE06": [2.684, 2.684, 4.357], "DD-r²SCAN": [2.669, 2.669, 4.333], "r²SCAN": [2.691, 2.691, 4.371]}, "volume_per_atom_Å3": {"HSE06": 6.8, "DD-r²SCAN": 6.68, "r²SCAN": 6.85}, "bulk_modulus_GPa": {"HSE06": 228, "DD-r²SCAN": 240, "r²SCAN": 225}, "elastic_constants_in_HSE06_GPa": {"C11": 464, "C12": 128, "C13": 91, "C33": 503, "C44": 150, "C66": 168}, "band_gap_eV": {"HSE06": 9.65, "DD-r²SCAN": 12.01, "r²SCAN": 8.56}, "gap_under_pressure_meV_per_GPa": {"HSE06": 50.0, "DD-r²SCAN": 50.8, "r²SCAN": 49.3, "G₀W₀": 54.0}, "dipole_to_add_per_unit_charge_for_the_conduction_band_in_HSE06_eV": [12.8, 12.8, 8.6, 0.0, 0.0, 0.0]}, "states": [{"charge": 2, "net_spin_μB": 0, "structure_in_HSE06": {"point_group_within_0.1_Å": "m", "in_words": "One H lies between the sites, with 1 O at 0.96 Å. One H lies between the sites, with 1 O at 0.97 Å. One Be lies between the sites, with 4 O at 1.59 to 1.69 Å and 1 H at 1.84 Å. A site of Be, which in the perfect crystal has 4 neighbours at a mean 1.64 Å, is empty, with 4 O at 1.64 to 1.82 Å from its middle. A site of Be, which in the perfect crystal has 4 neighbours at a mean 1.64 Å, is empty, with 4 O at 1.62 to 1.71 Å from its middle. In all, the count of empty sites is 2, and that of guests and atoms off their own sites 4.", "nearest_atoms_Å": ["Be 0.61 0.35 -1.95", "H 1.10 0.65 -0.18", "Be -0.70 -0.40 0.14", "H -0.88 -0.52 1.98", "O -0.74 -0.43 2.92", "O 0.66 0.38 0.63", "O 1.96 -0.43 -1.66", "O -2.05 0.35 0.50", "O 0.61 1.91 -1.66", "O -0.72 -1.96 0.50", "O -0.74 -0.43 -1.54"]}, "Bader_charges_and_volumes_in_HSE06": "H +0.58 e and 1.4 Å³; H +0.60 e and 1.3 Å³; Be +1.74 e and 1.3 Å³; the perfect host's Be +1.75 e and 1.4 Å³; the perfect host's O -1.75 e and 12.2 Å³", "elastic_dipole_eV": {"HSE06": [6.6, 7.6, 23.7, 0.7, 1.2, -0.8], "DD-r²SCAN": [6.7, 7.7, 24.0, 0.7, 1.2, -0.9], "r²SCAN": [6.5, 7.5, 24.0, 0.7, 1.2, -0.9]}, "relaxation_volume_Å3": {"HSE06": 8.9, "DD-r²SCAN": 8.6, "r²SCAN": 9.0}, "relaxation_volume_with_the_Fermi_level_at_the_conduction_band_Å3": {"HSE06": 24.9, "DD-r²SCAN": 24.8, "r²SCAN": 24.8}, "slopes_of_the_formation_energy": {"meV_per_%_of_biaxial_strain": {"(0 0 1)": {"HSE06": -56, "DD-r²SCAN": -59, "r²SCAN": -57}}, "meV_per_%_of_strain_under_uniaxial_stress": {"[1 0 0], [1 1 0]": {"HSE06": -15, "DD-r²SCAN": -16, "r²SCAN": -15}, "[0 1 0]": {"HSE06": -33, "DD-r²SCAN": -35, "r²SCAN": -34}}}}, {"charge": 0, "net_spin_μB": 0, "structure_in_HSE06": {"point_group_within_0.1_Å": "3m", "in_words": "One H lies between the sites, with 1 H at 0.71 Å, 3 O at 1.79 Å, 3 Be at 1.83 Å and 3 Be at 2.06 Å. One H lies between the sites, with 1 H at 0.71 Å, 3 Be at 1.60 Å and 3 O at 1.81 Å.", "nearest_atoms_Å": ["H 0.00 0.00 0.35", "H 0.00 0.00 -0.35", "Be -1.38 -0.79 -0.55", "Be 1.38 -0.79 -0.55", "Be 0.00 1.59 -0.55", "O -1.39 -0.80 1.15", "O 1.39 -0.80 1.15", "O 0.00 1.60 1.15", "O 0.00 -1.63 -1.14", "O 1.41 0.82 -1.14", "O -1.41 0.81 -1.14", "Be 0.00 -1.58 1.67", "Be -1.37 0.79 1.67", "Be 1.37 0.79 1.67"]}, "Bader_charges_and_volumes_in_HSE06": "H +0.09 e and 2.0 Å³; H -0.19 e and 2.5 Å³", "elastic_dipole_eV": {"HSE06": [9.3, 9.3, 9.6, 0.0, 0.0, 0.0], "DD-r²SCAN": [9.7, 9.7, 10.1, 0.0, 0.0, 0.0], "r²SCAN": [9.4, 9.4, 9.7, 0.0, 0.0, 0.0]}, "relaxation_volume_Å3": {"HSE06": 6.6, "DD-r²SCAN": 6.6, "r²SCAN": 6.8}, "slopes_of_the_formation_energy": {"meV_per_%_of_biaxial_strain": {"(0 0 1)": {"HSE06": -152, "DD-r²SCAN": -159, "r²SCAN": -154}}, "meV_per_%_of_strain_under_uniaxial_stress": {"[1 0 0], [1 1 0], [0 1 0]": {"HSE06": -57, "DD-r²SCAN": -60, "r²SCAN": -58}}}}, {"charge": -2, "net_spin_μB": 0, "structure_in_HSE06": {"point_group_within_0.1_Å": "3m", "in_words": "One H lies between the sites, with 3 Be at 1.41 Å. One H lies between the sites, with 3 Be at 1.48 Å.", "nearest_atoms_Å": ["H 0.00 0.00 1.03", "H 0.00 0.00 -1.03", "Be -1.16 -0.67 0.58", "Be 1.16 -0.67 0.58", "Be 0.00 1.34 0.58", "Be 1.18 0.68 -1.58", "Be -1.18 0.68 -1.58", "Be 0.00 -1.37 -1.58"]}, "Bader_charges_and_volumes_in_HSE06": "H -0.83 e and 4.3 Å³; H -0.81 e and 4.5 Å³", "elastic_dipole_eV": {"HSE06": [22.3, 22.3, 13.6, 0.0, 0.0, 0.0], "DD-r²SCAN": [22.9, 22.9, 14.5, 0.0, 0.0, 0.0], "r²SCAN": [22.1, 22.1, 13.3, 0.0, 0.0, 0.0]}, "relaxation_volume_Å3": {"HSE06": 13.7, "DD-r²SCAN": 13.4, "r²SCAN": 13.7}, "relaxation_volume_with_the_Fermi_level_at_the_conduction_band_Å3": {"HSE06": -2.4, "DD-r²SCAN": -2.9, "r²SCAN": -2.1}, "slopes_of_the_formation_energy": {"meV_per_%_of_biaxial_strain": {"(0 0 1)": {"HSE06": -397, "DD-r²SCAN": -407, "r²SCAN": -396}}, "meV_per_%_of_strain_under_uniaxial_stress": {"[1 0 0], [1 1 0], [0 1 0]": {"HSE06": -149, "DD-r²SCAN": -153, "r²SCAN": -149}}}}], "levels": [{"transition": "(+2/0)", "above_the_valence_band_eV": {"HSE06": 3.97, "DD-r²SCAN": 5.14, "r²SCAN": 3.09}, "growth_of_its_distance_from_the_valence_band_meV_per_GPa": {"HSE06": -7, "DD-r²SCAN": -6, "r²SCAN": -7}, "growth_of_its_distance_from_the_conduction_band_meV_per_GPa": {"HSE06": 57, "DD-r²SCAN": 57, "r²SCAN": 56}}, {"transition": "(0/-2)", "above_the_valence_band_eV": {"HSE06": 6.93, "DD-r²SCAN": 8.24, "r²SCAN": 6.12}, "growth_of_its_distance_from_the_valence_band_meV_per_GPa": {"HSE06": 22, "DD-r²SCAN": 21, "r²SCAN": 22}, "growth_of_its_distance_from_the_conduction_band_meV_per_GPa": {"HSE06": 28, "DD-r²SCAN": 29, "r²SCAN": 28}}], "agreement_of_the_methods": "Each of the defect's volumes and slopes has 3 methods. Of the 16 that aren't close to zero, they agree on every sign, and their range is a median 4% of the largest size. They agree on the order of the charges' volumes. With r²SCAN in VASP at 600 eV, on the same lattice, elastic constants and k-points, the relaxation volume of the charge 0 is 6.7 Å³ against 6.8, which differs by 0% of the host's volume per atom. Its dipole's components change by up to 0.1 eV and its principal values by 0.1, of at most 9.7.", "series_in_HSE06": {"hydrostatic_pressure": {"volume_change_%": [-1.5, 0.0, 1.5], "pressure_GPa": [3.52, 0.0, -3.31], "band_gap_eV": [9.822, 9.65, 9.482], "charge_+2": {"change_in_formation_energy_meV": [190, 0, -192], "the_same_at_the_conduction_band_meV": [534, 0, -527], "mean_distance_from_H_to_its_1_nearest_O_Å": [0.961, 0.961, 0.961]}, "charge_0": {"change_in_formation_energy_meV": [143, 0, -140], "mean_distance_from_H_to_its_1_nearest_H_Å": [0.704, 0.706, 0.707]}, "charge_-2": {"change_in_formation_energy_meV": [294, 0, -290], "mean_distance_from_H_to_its_3_nearest_Be_Å": [1.438, 1.442, 1.446]}, "(+2/0)_above_the_valence_band_eV": [3.947, 3.97, 3.996], "(0/-2)_above_the_valence_band_eV": [7.001, 6.926, 6.851]}, "biaxial_strain_on_(0 0 1)": {"strain_%": [-2.0, -1.0, 0.0, 1.0, 2.0], "stress_GPa": [-12.24, -5.85, 0.0, 5.35, 10.21], "volume_change_per_unit_strain": 1.64, "band_gap_eV": [9.956, 9.838, 9.65, 9.426, 9.205], "rise_of_the_valence_top_beyond_its_mean_slope_meV": [127, 33, 0, -5, -15], "charge_+2": {"change_in_formation_energy_meV": [361, 120, 0, -64, -141], "the_same_at_the_conduction_band_meV": [973, 496, 0, -512, -1031], "mean_distance_from_H_to_its_1_nearest_O_Å": [0.961, 0.961, 0.961, 0.961, 0.961]}, "charge_0": {"change_in_formation_energy_meV": [305, 152, 0, -152, -303], "mean_distance_from_H_to_its_1_nearest_H_Å": [0.703, 0.704, 0.706, 0.707, 0.709]}, "charge_-2": {"change_in_formation_energy_meV": [527, 329, 0, -396, -791], "mean_distance_from_H_to_its_3_nearest_Be_Å": [1.427, 1.435, 1.442, 1.448, 1.453]}, "(+2/0)_above_the_valence_band_eV": [3.942, 3.987, 3.97, 3.926, 3.889], "(0/-2)_above_the_valence_band_eV": [7.037, 7.014, 6.926, 6.804, 6.682]}, "uniaxial_stress_along_[1 0 0]_unless_another_is_named": {"strain_%": [-1.0, 0.0, 1.0], "stress_GPa": [-4.33, 0.0, 4.08], "volume_change_per_unit_strain": 0.62, "band_gap_eV": [9.714, 9.65, 9.565], "rise_of_the_valence_top_beyond_its_mean_slope_meV": [18, 0, -1], "charge_+2": {"direction": ["[1 0 0]", null, "[0 1 0]"], "change_in_formation_energy_meV": [49, 0, -36], "the_same_at_the_conduction_band_meV": [177, 0, -206], "mean_distance_from_H_to_its_1_nearest_O_Å": [0.961, 0.961, 0.96]}, "charge_0": {"change_in_formation_energy_meV": [57, 0, -57], "mean_distance_from_H_to_its_1_nearest_H_Å": [0.705, 0.706, 0.706]}, "charge_-2": {"change_in_formation_energy_meV": [113, 0, -148], "mean_distance_from_H_to_its_3_nearest_Be_Å": [1.44, 1.442, 1.445]}, "(+2/0)_above_the_valence_band_eV": [3.974, 3.97, 3.959], "(0/-2)_above_the_valence_band_eV": [6.954, 6.926, 6.881]}}, "run_times": ["HSE06 relaxation and search for lower states of the perfect supercell, in our DFT code (224 atoms): 24 s on one H200.", "HSE06 relaxation and search for lower states, in our DFT code, 3 runs (226 atoms): 25 to 27 s each on one H200.", "HSE06 relaxations and searches for lower states under strain of the perfect supercell, in our DFT code, 4 runs (224 atoms): 33 to 66 s each on one H200.", "HSE06 relaxations and searches for lower states under strain, in our DFT code, 3 runs (226 atoms): 136 to 158 s each on one H200.", "DD-r²SCAN relaxation and search for lower states of the perfect supercell, in our DFT code (224 atoms): 37 s on one H200.", "DD-r²SCAN relaxation and search for lower states, in our DFT code, 3 runs (226 atoms): 37 to 40 s each on one H200.", "r²SCAN relaxation and search for lower states of the perfect supercell, in our DFT code (224 atoms): 176 s on 8 vCPUs (AMD EPYC).", "r²SCAN relaxation and search for lower states, in our DFT code, 3 runs (226 atoms): 89 to 120 s each on 8 vCPUs (AMD EPYC)."]}